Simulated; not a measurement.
{"formula": "Cd2SnAs4", "space_group": "Pnma", "property": "band gap", "method": {"name": "HSE06, without phonons or spin–orbit coupling, but for the values that name the coupling", "program": "dft"}, "notes": ["HSE06's band edges were sought on its k-mesh, at points where the ground state's bands lie at or near their edges, and where its own levels pointed to a narrower gap. So a place that symmetry doesn't fix is usually taken from those bands, and is only rough.", "The change that spin–orbit coupling makes to the gap is from HSE06 made self-consistent with it.", "Coordinates of k are in the reciprocal axes of the conventional cell."], "values": {"band_gap_eV": 0.72, "gap_type": "indirect", "valence_top_at": "near k = (0, 0.19, 0)", "conduction_bottom_at": "near k = (0, 0, 0.33)", "least_direct_gap_eV": 0.79, "least_direct_gap_at": "near k = (0, 0, 0.29)", "band_gap_with_spin_orbit_eV": 0.72, "least_direct_gap_with_spin_orbit_eV": 0.78}, "structure": {"cell": {"a": 7.297, "b": 7.704, "c": 12.842}, "sites": [["Cd", "8d", 0.086, 0.0305, 0.1279], ["Sn", "4c", 0.4211, 0.25, 0.9152], ["As", "4c", 0.0731, 0.25, 0.961], ["As", "4c", 0.1136, 0.25, 0.4092], ["As", "8d", 0.0575, 0.523, 0.681]], "relaxed_in": "r²SCAN+rVV10", "starting_structure": "a guess, made by putting other elements into another crystal's structure, and relaxing or resizing it with learned potentials"}, "ground_state": {"method": "r²SCAN+rVV10", "program": "dft", "energy_above_hull_meV_per_atom": 15, "band_gap_eV": 0.44, "band_gap_with_spin_orbit_eV": 0.44, "magnetic_order": "none"}, "notes_on_the_results": {"notes": ["At their nearest, the two edges' k-points lie 0.23 Å⁻¹ apart."], "on_the_method": {"known_error": "In our tests on 27 semiconductors to which it gave under 1 eV, HSE06 missed the measured gap by 0.2 eV on average."}}, "run_times": {"this_property": ["HSE06 single point with band energies, 2 runs (28 atoms): 53 s (8 k-points, bands at 4 k-points) and 1.8 min (18 k-points, bands at 10 k-points) on 32 vCPUs (AMD EPYC).", "HSE06+SOC single point with band energies (28 atoms, 8 k-points, bands at 4 k-points): 18 min on 32 vCPUs (Intel Xeon).", "Together these used 11 vCPU-hours."]}}